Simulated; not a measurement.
{"series": "Adsorption of chlorinating gases on Si₀.₅Ge₀.₅(100)-(2×1), with one Cl on each dimer atom", "what_changes": "the gas", "about": "These values are gathered from the members' own records, and the series may have further members that aren't given here. A pair of members is compared in the methods that have both. The methods disagree on it if two put it in opposite orders, each by more than any stated margin, and it's otherwise too close to tell if one is within that margin. Signs are counted likewise. A percentage is null where the mean size is within the margin. Agreement between methods doesn't show that they're right.", "quantities": [{"quantity": "adsorption energy, in eV", "methods_and_checks": ["Plane-wave PAW DFT, with one adsorbate in a periodic slab's cell. A learned potential proposed the poses, r²SCAN+rVV10 relaxed the best, and the other functionals took its lowest structure, which they relaxed again on metals and left as it was elsewhere, so another form may be lower in them. Each value is for the lowest structure found in which the adsorbate stays whole, counted from the clean slab and the free adsorbate, and is negative for binding. A member that reacted in every start, or in effect in its lowest structure, is missing. Reactions weren't searched for and no barrier was calculated, so a member with no remark on a lower product may be only metastable too. Members can also differ in their cell, as each one's coverage shows, and unlike surfaces in their slab's thickness and in how fully they're ended."], "members": [{"member": "HCl", "note": "0.8 per nm²; hydrogen-bonded; its class is unchecked against measurements", "r²SCAN+rVV10": -0.17, "rev-vdW-DF2": -0.14, "RPBE-D3": -0.15, "HSE06-D3": -0.17, "ωB97M-V": -0.16}, {"member": "Cl2", "note": "0.8 per nm²; no bond to the surface; the search also met a lower product of a reaction, at -1.87 eV in r²SCAN+rVV10; its class is unchecked against measurements", "r²SCAN+rVV10": -0.21, "rev-vdW-DF2": -0.19, "RPBE-D3": -0.14, "HSE06-D3": -0.22, "ωB97M-V": -0.19}, {"member": "BCl3", "note": "0.8 per nm²; no bond to the surface; its class is unchecked against measurements", "r²SCAN+rVV10": -0.26, "rev-vdW-DF2": -0.23, "RPBE-D3": -0.22, "HSE06-D3": -0.31, "ωB97M-V": -0.29}], "agreement": {"margin": 0.05, "all methods": {"on_each_member's_sign": {"agree": 3, "disagree": 0}, "on_each_pair's_order": {"agree": 1, "disagree": 0, "too_close_to_tell": 2}}, "rev-vdW-DF2 against r²SCAN+rVV10": {"on_each_member's_sign": {"agree": 3, "disagree": 0}, "on_each_pair's_order": {"agree": 1, "disagree": 0, "too_close_to_tell": 2}, "mean_difference": 0.0267, "mean_absolute_difference_as_percent_of_the_mean_size": 12.5, "mean_absolute_difference_in_changes_between_members_as_percent_of_their_mean_size": 11.1}, "RPBE-D3 against r²SCAN+rVV10": {"on_each_member's_sign": {"agree": 3, "disagree": 0}, "on_each_pair's_order": {"agree": 1, "disagree": 0, "too_close_to_tell": 2}, "mean_difference": 0.0433, "mean_absolute_difference_as_percent_of_the_mean_size": 20.3, "mean_absolute_difference_in_changes_between_members_as_percent_of_their_mean_size": 55.6}, "HSE06-D3 against r²SCAN+rVV10": {"on_each_member's_sign": {"agree": 3, "disagree": 0}, "on_each_pair's_order": {"agree": 1, "disagree": 0, "too_close_to_tell": 2}, "mean_difference": -0.02, "mean_absolute_difference_as_percent_of_the_mean_size": 9.4, "mean_absolute_difference_in_changes_between_members_as_percent_of_their_mean_size": 55.6}, "ωB97M-V against r²SCAN+rVV10": {"on_each_member's_sign": {"agree": 3, "disagree": 0}, "on_each_pair's_order": {"agree": 1, "disagree": 0, "too_close_to_tell": 2}, "mean_difference": 0.0, "mean_absolute_difference_as_percent_of_the_mean_size": 9.4, "mean_absolute_difference_in_changes_between_members_as_percent_of_their_mean_size": 55.6}}}]}